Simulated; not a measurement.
{"material": "Fm-3m CaF₂(110) on P2₁/c Ba₂TiO₄(10-1)", "family": "junctions of semiconductors and insulators", "design": {"substrate": "Ba2TiO4", "film": "CaF2", "fit": 1}, "method": "One abrupt interface between two stoichiometric slabs in vacuum, at 0 K, with the film strained to the substrate. Indices are on the axes of each space group's standard setting. Each crystal was relaxed beforehand in r²SCAN+rVV10 in VASP. The learned potential PET-MAD ranked its faces and endings, and with D3 chose the arrangement, and but for magnetic metals and some other magnets set the film's thinning and inner displacements and each slab's far face, which DFT holds as they are. r²SCAN+rVV10 in our DFT code (PAW, 480 eV, dipole correction) relaxed up to 6 Å on each side of the interface, and the same atoms of each slab alone, for up to three pairs of endings. The values are those of the pair with the highest work of separation less the cost of its two cuts, which is the potential's less what the bare slabs gain in DFT. Band edges are those of the unstrained bulk crystals in HSE06, plus any spin–orbit shift from r²SCAN in VASP, lined up by the atoms' potentials in each slab's middle, and followed to the interface along any field there.", "check_against_measurements": {"summary": "The valence offsets were compared with published measurements on 103 pairs, whatever face was measured, and the conduction offsets on 40, many of them derived from measured gaps. They were 0.91 and 0.93 eV off (root mean square). Half of the valence offsets were within 0.38 eV, but 19 missed by over 1 eV, and the worst by 3.9 eV. Sorted afterwards, those with a face that is said to be made neutral by a partly filled plane, or with a warning of a field, did no better than predicting no change, and those with a gap of over 6 eV were about 1.2 eV off. The work and the dipole are unchecked. About a fifth of the library was added after this comparison: most of its magnets, ordered alloys and semimetals, every crystal of over 24 atoms, and those with Pr, Nd or a noble gas.", "properties": {"valence offset": {"bar": "missed, with a mean error in a change of 0.92 eV, against a bar of 0.35 and 1.76 for predicting no change", "least_change_taken_as_resolved": "0.95 eV"}, "conduction offset": {"bar": "missed, with a mean error in a change of 0.70 eV, against a bar of 0.35 and 1.42 for predicting no change", "least_change_taken_as_resolved": "0.95 eV"}}}, "known_limit": "Our DFT code often warns that a k-mesh, which is shifted off Γ, lacks the crystal's symmetry. For 107 bulk crystals with that warning, the HSE06 gaps were within 0.1 eV of VASP's. Its effect on the slabs is untested.", "warnings": ["Only those faces of Ba₂TiO₄ that have small cells were tried, so it may have one of lower energy.", "Nothing tests how far the two crystals would react in time, or whether this interface could be grown. Other faces, endings or oxygen contents can give very different values."], "caution": "Some of these results are doubtful; see the notes after them.", "substrate": {"formula": "Ba2TiO4", "space_group": "P2_1/c", "lattice_lengths_A": [6.095, 7.654, 11.82], "face": "(10-1)", "cells_in_the_ending": 1, "outer_planes_before_relaxing": "O₂, O₂ at 1.2 Å, Ba₄Ti₂ at 1.5 Å, O₂ at 1.8 Å (the cut goes through a plane of O₄, and leaves it partly filled, with O₂)", "on_the_relaxed_bare_face": "each element's outermost atom lies at a depth of 0.0 Å for O, 0.5 Å for Ba and 1.2 Å for Ti", "hse06_gap_eV": 5.76, "r2scan_rvv10_gap_without_spin_orbit_coupling_eV": 4.77, "spin_orbit_coupling_included": true, "bare_ionisation_energy_eV": 6.06, "bare_electron_affinity_eV": 0.3}, "film": {"formula": "CaF2", "space_group": "Fm-3m", "lattice_lengths_A": [5.427, 5.427, 5.427], "face": "(110)", "cells_in_the_ending": 1, "outer_planes_before_relaxing": "CaF₂, CaF₂ at 1.9 Å", "on_the_relaxed_bare_face": "each element's outermost atom lies at a depth of 0.0 Å for F and 0.2 Å for Ca", "note": "The lattice lengths are the unstrained crystal's, and the bare levels the strained film's.", "hse06_gap_eV": 9.49, "r2scan_rvv10_gap_without_spin_orbit_coupling_eV": 7.94, "spin_orbit_coupling_included": false, "bare_ionisation_energy_eV": 8.68, "bare_electron_affinity_eV": -0.81}, "fit": "4 cells of CaF₂(110) on 1 of Ba₂TiO₄(10-1), with [1-10] along [010], in 80.3 Å² and 204 atoms; the film is strained by −0.3% and −3.3% in the plane and +1.5% along its normal", "values": {"valence_offset_eV": -2.91, "conduction_offset_eV": 0.82, "work_of_separation_J_per_m2": 0.99, "shortest_distance_across_A": 2.23, "interface_dipole_eV": -0.29, "alignment": "straddling (type I), with the lower conduction edge in Ba₂TiO₄ and the higher valence edge in Ba₂TiO₄"}, "standard_errors": {}, "definitions": {"valence_offset_eV": "The film's valence edge less the substrate's.", "conduction_offset_eV": "The film's conduction edge less the substrate's.", "work_of_separation_J_per_m2": "The energy to part the interface into two relaxed slabs, with the film still strained.", "shortest_distance_across_A": "The shortest distance between an atom of the substrate and one of the film.", "interface_dipole_eV": "How far joining raises the film's levels against the substrate's, from where a common vacuum level puts them."}, "search": ["the learned potential PET-MAD, with D3's dispersion, relaxed 32 placings, and has a work of separation of 1.11 J/m² for this one", "Ba₂TiO₄ ends, before relaxing and in one cell of its face, in O₂, O₂ at 1.2 Å, Ba₄Ti₂ at 1.5 Å, O₂ at 1.8 Å (the cut goes through a plane of O₄, and leaves it partly filled, with O₂)", "CaF₂ ends, before relaxing and in one cell of its face, in CaF₂, CaF₂ at 1.9 Å"], "other_endings": [], "bonding": "shortest distance across 2.23 Å (Ca–O, the film's atom first); contacts within 1.17 times their covalent radii and 0.7 Å of both atoms' shortest: Ca–O 5.0 per nm² at 2.23–2.33 Å, F–Ba 11.2 per nm² at 2.81–3.18 Å", "structure": {"cell_A": [[7.654, 0.0, 0.0], [0.0, 10.497, 0.0], [0.0, 0.0, 50.4]], "symbols": "O O O O Ba Ba Ti Ti Ba Ba O O O O O O O O Ba Ba Ti Ti Ba Ba O O O O O O O O Ba Ba Ti Ti Ba Ba O O O O O O O O Ba Ba Ti Ti Ba Ba O O O O O O O O Ba Ba Ti Ti Ba Ba O O O O O O O O Ba Ba Ti Ti Ba Ba O O O O Ca F F Ca F F Ca F F Ca F F Ca F F Ca F F Ca F F Ca F F Ca F F Ca F F Ca F F Ca F F Ca F F Ca F F Ca F F Ca F F Ca F F Ca F F Ca F F Ca F F Ca F F Ca F F Ca F F Ca F F Ca F F Ca F F Ca F F Ca F F Ca F F Ca F F Ca F F Ca F F Ca F F Ca F F Ca F F Ca F F Ca F F Ca F F Ca F F Ca F F", "substrate_atoms": 84, "positions_from_the_learned_potential_A": [[0.94, 0.41, 6.72], [4.83, 2.4, 6.84], [5.27, 5.27, 7.85], [3.7, 9.78, 7.44], [3.8, 7.31, 8.13], [6.05, 0.28, 7.66], [5.72, 3.52, 7.92], [1.97, 10.09, 7.93], [2.19, 2.6, 7.2], [0.02, 6.22, 8.37], [7.55, 3.46, 7.88], [1.31, 8.5, 8.51], [1.93, 0.83, 9.3], [5.3, 2.92, 9.59], [2.4, 5.77, 9.56], [5.89, 7.61, 9.63], [6.22, 10.44, 10.47], [7.56, 5.06, 10.79], [0.02, 2.29, 10.76], [4.98, 5.15, 10.93], [5.53, 8.81, 10.94], [1.67, 5.25, 11.13], [1.2, 8.9, 11.13], [3.81, 1.31, 11.14], [3.76, 8.92, 11.15], [2.44, 3.67, 11.58], [2.03, 6.48, 12.43], [6.31, 8.31, 12.53], [1.34, 0.73, 12.56], [5.62, 2.57, 12.66], [5.21, 5.36, 13.6], [3.91, 0.06, 13.86], [3.83, 7.77, 13.92], [6.45, 0.15, 13.96], [5.97, 3.74, 14.0], [2.14, 0.24, 14.12], [2.62, 3.82, 14.17], [0.0, 6.7, 14.21], [0.08, 3.91, 14.27], [1.38, 9.12, 14.53], [1.79, 1.41, 15.47], [5.17, 3.25, 15.57], [2.49, 6.16, 15.6], [5.86, 8.0, 15.7], [6.27, 0.29, 16.64], [7.57, 5.49, 16.9], [7.65, 2.7, 16.96], [5.03, 5.58, 17.0], [5.51, 9.17, 17.05], [1.69, 5.67, 17.17], [1.21, 9.25, 17.21], [3.82, 1.64, 17.25], [3.74, 9.34, 17.31], [2.44, 4.05, 17.57], [2.03, 6.84, 18.51], [6.31, 8.68, 18.61], [1.34, 1.09, 18.64], [5.62, 2.93, 18.74], [5.19, 5.68, 19.71], [3.92, 0.37, 19.87], [3.82, 8.07, 19.97], [6.44, 0.54, 20.04], [6.02, 4.1, 20.12], [2.16, 0.55, 20.21], [2.64, 4.12, 20.32], [7.62, 7.1, 20.23], [0.12, 4.4, 20.27], [1.46, 9.41, 20.57], [1.88, 1.67, 21.59], [5.39, 3.6, 21.74], [2.1, 6.57, 21.68], [5.69, 8.4, 21.79], [6.25, 0.75, 22.56], [0.12, 5.46, 23.82], [0.23, 2.7, 23.34], [5.35, 6.07, 23.24], [5.75, 9.61, 23.16], [1.87, 5.7, 23.26], [1.79, 8.99, 23.35], [4.08, 2.09, 23.47], [4.1, 9.93, 23.9], [2.52, 4.07, 22.98], [3.04, 6.57, 24.3], [7.06, 9.03, 24.22], [1.58, 7.71, 43.5], [7.32, 6.44, 43.68], [7.32, 8.98, 43.67], [7.32, 10.34, 41.78], [1.58, 9.03, 41.69], [1.58, 6.41, 41.69], [1.58, 7.72, 39.75], [7.32, 6.4, 39.77], [7.32, 9.04, 39.77], [7.32, 10.34, 37.82], [1.58, 9.02, 37.82], [1.58, 6.41, 37.82], [1.58, 7.72, 35.87], [7.32, 6.4, 35.87], [7.32, 9.04, 35.87], [7.32, 10.34, 33.92], [1.58, 9.02, 33.92], [1.58, 6.41, 33.92], [1.58, 7.72, 31.97], [7.32, 6.4, 31.97], [7.32, 9.04, 31.97], [7.35, 10.34, 30.05], [1.59, 9.05, 30.08], [1.59, 6.4, 30.04], [1.6, 7.71, 28.14], [7.26, 6.38, 28.17], [7.4, 9.03, 28.16], [7.35, 10.16, 26.16], [1.69, 9.03, 26.17], [1.52, 6.27, 26.48], [1.58, 2.47, 43.5], [7.32, 1.2, 43.68], [7.32, 3.73, 43.67], [7.32, 5.09, 41.78], [1.58, 3.78, 41.69], [1.58, 1.16, 41.69], [1.58, 2.47, 39.75], [7.32, 1.15, 39.77], [7.32, 3.79, 39.77], [7.32, 5.09, 37.82], [1.58, 3.77, 37.82], [1.58, 1.16, 37.82], [1.58, 2.47, 35.87], [7.32, 1.15, 35.87], [7.32, 3.79, 35.87], [7.32, 5.09, 33.92], [1.58, 3.77, 33.92], [1.58, 1.16, 33.92], [1.58, 2.47, 31.97], [7.32, 1.15, 31.97], [7.32, 3.79, 31.97], [7.29, 5.1, 30.05], [1.57, 3.79, 29.92], [1.59, 1.21, 29.97], [1.57, 2.58, 28.02], [7.44, 1.16, 27.91], [7.18, 3.77, 27.91], [7.34, 5.19, 26.13], [1.49, 3.63, 25.94], [1.56, 0.87, 24.96], [5.41, 7.71, 43.5], [3.5, 6.44, 43.68], [3.5, 8.98, 43.67], [3.49, 10.34, 41.78], [5.41, 9.03, 41.69], [5.41, 6.41, 41.69], [5.41, 7.72, 39.75], [3.5, 6.4, 39.77], [3.49, 9.04, 39.77], [3.49, 10.34, 37.82], [5.41, 9.02, 37.82], [5.41, 6.41, 37.82], [5.41, 7.72, 35.87], [3.49, 6.4, 35.87], [3.49, 9.04, 35.87], [3.49, 10.34, 33.92], [5.41, 9.02, 33.92], [5.41, 6.41, 33.92], [5.41, 7.72, 31.97], [3.49, 6.4, 31.97], [3.49, 9.04, 31.97], [3.48, 10.33, 30.06], [5.42, 9.03, 30.04], [5.4, 6.38, 30.08], [5.43, 7.71, 28.14], [3.56, 6.4, 28.14], [3.47, 9.04, 28.18], [3.6, 10.21, 26.16], [5.43, 9.12, 26.45], [5.44, 6.39, 26.1], [5.41, 2.47, 43.5], [3.5, 1.2, 43.68], [3.5, 3.73, 43.67], [3.49, 5.09, 41.78], [5.41, 3.78, 41.69], [5.41, 1.16, 41.69], [5.41, 2.47, 39.75], [3.5, 1.15, 39.77], [3.49, 3.79, 39.77], [3.49, 5.09, 37.82], [5.41, 3.77, 37.82], [5.41, 1.16, 37.82], [5.41, 2.47, 35.87], [3.49, 1.15, 35.87], [3.49, 3.79, 35.87], [3.49, 5.09, 33.92], [5.41, 3.77, 33.92], [5.41, 1.16, 33.92], [5.41, 2.47, 31.97], [3.49, 1.15, 31.97], [3.49, 3.79, 31.97], [3.51, 5.1, 30.05], [5.4, 3.72, 29.97], [5.41, 1.14, 29.91], [5.4, 2.36, 28.01], [3.37, 1.17, 27.89], [3.59, 3.78, 27.91], [3.45, 5.26, 26.17], [5.26, 4.0, 25.08], [5.43, 1.28, 25.93]], "relaxed_positions_A": [[0.94, 0.41, 6.72], [4.83, 2.4, 6.84], [5.27, 5.27, 7.85], [3.7, 9.78, 7.44], [3.8, 7.31, 8.13], [6.05, 0.28, 7.66], [5.72, 3.52, 7.92], [1.97, 10.09, 7.93], [2.19, 2.6, 7.2], [0.02, 6.22, 8.37], [7.55, 3.46, 7.88], [1.31, 8.5, 8.51], [1.93, 0.83, 9.3], [5.3, 2.92, 9.59], [2.4, 5.77, 9.56], [5.89, 7.61, 9.63], [6.22, 10.44, 10.47], [7.56, 5.06, 10.79], [0.02, 2.29, 10.76], [4.98, 5.15, 10.93], [5.53, 8.81, 10.94], [1.67, 5.25, 11.13], [1.2, 8.9, 11.13], [3.81, 1.31, 11.14], [3.76, 8.92, 11.15], [2.44, 3.67, 11.58], [2.03, 6.48, 12.43], [6.31, 8.31, 12.53], [1.34, 0.73, 12.56], [5.62, 2.57, 12.66], [5.21, 5.36, 13.6], [3.91, 0.06, 13.86], [3.83, 7.77, 13.92], [6.45, 0.15, 13.96], [5.97, 3.74, 14.0], [2.14, 0.24, 14.12], [2.62, 3.82, 14.17], [0.0, 6.7, 14.21], [0.08, 3.91, 14.27], [1.38, 9.12, 14.53], [1.79, 1.41, 15.47], [5.17, 3.25, 15.57], [2.49, 6.16, 15.6], [5.86, 8.0, 15.7], [6.27, 0.29, 16.64], [7.57, 5.49, 16.9], [7.65, 2.7, 16.96], [5.03, 5.58, 17.0], [5.51, 9.17, 17.05], [1.69, 5.67, 17.17], [1.21, 9.25, 17.21], [3.82, 1.64, 17.25], [3.74, 9.34, 17.31], [2.44, 4.05, 17.57], [2.03, 6.84, 18.51], [6.31, 8.68, 18.61], [1.34, 1.09, 18.64], [5.62, 2.93, 18.74], [5.19, 5.68, 19.76], [3.91, 0.38, 19.9], [3.82, 8.09, 19.94], [6.44, 0.53, 20.0], [6.01, 4.08, 20.13], [2.15, 0.56, 20.21], [2.63, 4.14, 20.29], [7.63, 7.1, 20.2], [0.12, 4.38, 20.3], [1.45, 9.41, 20.56], [1.88, 1.66, 21.62], [5.41, 3.57, 21.76], [2.1, 6.59, 21.68], [5.68, 8.37, 21.8], [6.26, 0.72, 22.55], [0.11, 5.46, 23.82], [0.21, 2.72, 23.27], [5.31, 6.03, 23.15], [5.75, 9.58, 23.16], [1.86, 5.72, 23.25], [1.78, 9.0, 23.3], [4.06, 2.07, 23.41], [4.1, 9.92, 23.91], [2.52, 4.09, 22.99], [3.04, 6.58, 24.31], [7.07, 9.03, 24.23], [1.58, 7.72, 43.46], [7.32, 6.45, 43.64], [7.32, 8.98, 43.63], [7.32, 10.34, 41.74], [1.58, 9.03, 41.65], [1.58, 6.41, 41.65], [1.58, 7.72, 39.7], [7.32, 6.4, 39.73], [7.32, 9.04, 39.73], [7.32, 10.34, 37.78], [1.58, 9.02, 37.78], [1.58, 6.41, 37.78], [1.58, 7.72, 35.83], [7.32, 6.4, 35.83], [7.32, 9.04, 35.83], [7.32, 10.34, 33.88], [1.58, 9.02, 33.88], [1.58, 6.41, 33.88], [1.58, 7.72, 31.93], [7.32, 6.4, 31.93], [7.32, 9.04, 31.93], [7.34, 10.34, 29.99], [1.58, 9.05, 30.07], [1.58, 6.39, 30.03], [1.59, 7.71, 28.11], [7.25, 6.4, 28.16], [7.4, 9.03, 28.14], [7.35, 10.19, 26.12], [1.67, 9.03, 26.18], [1.51, 6.22, 26.51], [1.58, 2.47, 43.46], [7.32, 1.2, 43.64], [7.32, 3.73, 43.63], [7.32, 5.09, 41.74], [1.58, 3.78, 41.65], [1.58, 1.16, 41.65], [1.58, 2.47, 39.7], [7.32, 1.15, 39.73], [7.32, 3.79, 39.73], [7.32, 5.09, 37.78], [1.58, 3.78, 37.78], [1.58, 1.16, 37.78], [1.58, 2.47, 35.83], [7.32, 1.15, 35.83], [7.32, 3.79, 35.83], [7.32, 5.09, 33.88], [1.58, 3.78, 33.88], [1.58, 1.16, 33.88], [1.58, 2.47, 31.93], [7.32, 1.15, 31.93], [7.32, 3.79, 31.93], [7.29, 5.09, 29.99], [1.57, 3.79, 29.91], [1.58, 1.21, 29.96], [1.56, 2.58, 27.98], [7.43, 1.16, 27.92], [7.18, 3.78, 27.91], [7.31, 5.19, 26.09], [1.49, 3.62, 25.95], [1.56, 0.88, 24.98], [5.41, 7.72, 43.46], [3.49, 6.45, 43.64], [3.49, 8.98, 43.63], [3.49, 10.34, 41.74], [5.4, 9.03, 41.65], [5.4, 6.41, 41.65], [5.4, 7.72, 39.7], [3.49, 6.4, 39.73], [3.49, 9.04, 39.73], [3.49, 10.34, 37.78], [5.4, 9.02, 37.78], [5.4, 6.41, 37.78], [5.4, 7.72, 35.83], [3.49, 6.4, 35.83], [3.49, 9.04, 35.83], [3.49, 10.34, 33.88], [5.4, 9.02, 33.88], [5.4, 6.41, 33.88], [5.4, 7.72, 31.93], [3.49, 6.4, 31.93], [3.49, 9.04, 31.93], [3.47, 10.34, 30.0], [5.42, 9.04, 30.03], [5.39, 6.38, 30.07], [5.42, 7.71, 28.1], [3.55, 6.4, 28.13], [3.46, 9.03, 28.17], [3.58, 10.22, 26.13], [5.43, 9.18, 26.49], [5.43, 6.4, 26.13], [5.41, 2.47, 43.46], [3.49, 1.2, 43.64], [3.49, 3.73, 43.63], [3.49, 5.09, 41.74], [5.4, 3.78, 41.65], [5.4, 1.16, 41.65], [5.4, 2.47, 39.7], [3.49, 1.15, 39.73], [3.49, 3.79, 39.73], [3.49, 5.09, 37.78], [5.4, 3.78, 37.78], [5.4, 1.16, 37.78], [5.4, 2.47, 35.83], [3.49, 1.15, 35.83], [3.49, 3.79, 35.83], [3.49, 5.09, 33.88], [5.4, 3.78, 33.88], [5.4, 1.16, 33.88], [5.4, 2.47, 31.93], [3.49, 1.15, 31.93], [3.49, 3.79, 31.93], [3.51, 5.09, 29.99], [5.4, 3.73, 29.96], [5.4, 1.15, 29.9], [5.39, 2.37, 27.96], [3.37, 1.17, 27.89], [3.58, 3.78, 27.91], [3.44, 5.25, 26.13], [5.26, 4.01, 25.1], [5.42, 1.3, 25.93]], "largest_force_eV_per_A": 0.028}, "notes_on_the_results": {"warnings": ["Ba₂TiO₄'s bare levels, and so the dipole, are those of its partly filled plane, and may be far from a real surface's. So may the line-up, where the crystals hardly bond.", "The joined cell has rearranged, moving an atom of O in Ba₂TiO₄ by 1.2 Å, and another search could end elsewhere.", "Alone, the slab of Ba₂TiO₄ has rearranged, moving an atom of Ba by 1.3 Å. Its bare levels are that slab's, and the work is measured against it."]}, "run_times": ["structure search with the learned potential PET-MAD and D3 (204 atoms): 374 s on 16 vCPUs (Intel Xeon).", "r²SCAN+rVV10 potentials and edges of a bulk crystal in our DFT code, 2 runs (3 to 28 atoms): 9 to 15 s each on 16 vCPUs (AMD EPYC, Intel Xeon).", "HSE06 band edges of a bulk crystal in our DFT code (28 atoms): 9 s on 60 vCPUs (AMD EPYC).", "HSE06 band edges of a bulk crystal in our DFT code (3 atoms): 5 s on 16 vCPUs (Intel Xeon).", "r²SCAN+rVV10 relaxation of a slab in our DFT code, 3 runs (84 to 204 atoms): 59 to 589 s each on 16 vCPUs (AMD EPYC).", "r²SCAN+rVV10 single point of a slab in our DFT code, 3 runs (84 to 204 atoms): 66 to 289 s each on 16 vCPUs (AMD EPYC)."]}